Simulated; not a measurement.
{"formula": "BeSnN2", "space_group": "Pna2_1", "property": "phonon spectrum", "method": {"name": "harmonic phonons by finite displacements in r²SCAN", "program": "The DFT code for the forces and phonopy 4.13 for the interpolation, with our own scripts for the force constants and sums", "known_error": "In our tests of r²SCAN on insulators without moments, the highest optical frequency at Γ, without any longitudinal shift, was typically 1.3% from the measured one (91 crystals) and the entropy at 298 K 1.2% (62), with nine in ten within about 6 and 4%, but one soft polar mode was 30% too low."}, "notes": ["The force constants are from frozen waves at 12 distinct wavevectors, on a superlattice that is at least 11 Å across.", "The LO–TO splitting is from Born charges and ε∞ found by perturbation theory with r²SCAN.", "The optical frequencies at Γ are without the shift of the longitudinal modes.", "The sums over the modes are given whether or not the crystal survives to each temperature, and leave out anharmonicity and thermal expansion.", "An instability between the calculated wavevectors could be missed, as could a weak one to a uniform strain.", "The Debye temperature is that of a Debye spectrum with the same mean frequency, and can lie far from the usual one, which rests on the sound waves.", "The dispersion's lines are in the reciprocal axes of the conventional cell, and run from Γ up to the wave that doubles the primitive cell. A point with * is interpolated, which is least sure for the lowest branches, and can make a real mode imaginary. At ζ = 0 the longitudinal modes have their shift for that direction.", "Wavevectors q are in the reciprocal axes of the conventional cell.", "The values leave out spin–orbit coupling.", "The remaining notes are on the crystal's structure and ground state.", "The gap in r²SCAN is typically 20 to 30% too narrow, by our tests."], "structure": {"cell": {"a": 5.502, "b": 6.236, "c": 5.101}, "sites": [["Be", "4a", 0.0747, 0.1244, 0], ["Sn", "4a", 0.1036, 0.6223, 0.0032], ["N", "4a", 0.0527, 0.1014, 0.6532], ["N", "4a", 0.1032, 0.6472, 0.5959]], "relaxed_in": "r²SCAN", "starting_structure": "a guess, made by putting other elements into another crystal's structure, and relaxing or resizing it with learned potentials"}, "values": {"has_imaginary_modes": false, "highest_frequency_cm-1": 831, "optical_frequencies_at_gamma_cm-1": [118, 132, 134, 138, 176, 194, 198, 204, 227, 358, 361, 382, 393, 403, 432, 446, 493, 534, 535, 545, 545, 556, 560, 569, 579, 586, 590, 600, 606, 611, 612, 623, 627, 627, 641, 648, 649, 660, 673, 681, 687, 690, 713, 727, 747], "highest_longitudinal_frequency_at_gamma_cm-1": 831, "frequencies_at_zone_boundary_cm-1": {"q = (1/2, 0, 0)": [88, 88, 102, 102, 131, 131, 176, 176, 189, 189, 196, 196, 373, 373, 392, 392, 402, 402, 474, 474, 526, 526, 549, 549, 555, 555, 561, 561, 590, 590, 617, 617, 620, 620, 627, 627, 644, 644, 652, 652, 662, 662, 679, 679, 720, 720, 786, 786], "q = (0, 0, 1/2)": [94, 94, 98, 98, 137, 137, 143, 143, 191, 191, 213, 213, 367, 367, 382, 382, 419, 419, 479, 479, 524, 524, 527, 527, 540, 540, 559, 559, 574, 574, 611, 611, 618, 618, 637, 637, 655, 655, 673, 673, 692, 692, 703, 703, 704, 704, 785, 785], "q = (0, 1/2, 0)": [95, 95, 99, 99, 150, 150, 182, 182, 191, 191, 205, 205, 378, 378, 385, 385, 406, 406, 495, 495, 519, 519, 542, 542, 555, 555, 564, 564, 594, 594, 606, 606, 612, 612, 626, 626, 644, 644, 656, 656, 664, 664, 678, 678, 710, 710, 808, 808], "q = (0, 1/2, 1/2)": [107, 107, 125, 125, 132, 132, 178, 178, 192, 192, 209, 209, 372, 372, 389, 389, 445, 445, 454, 454, 514, 514, 521, 521, 556, 556, 567, 567, 575, 575, 607, 607, 612, 612, 619, 619, 664, 664, 673, 673, 683, 683, 694, 694, 733, 733, 788, 788], "q = (1/2, 0, 1/2)": [109, 109, 109, 109, 153, 153, 153, 153, 193, 193, 193, 193, 381, 381, 381, 381, 440, 440, 440, 440, 525, 525, 525, 525, 544, 544, 544, 544, 596, 596, 596, 596, 631, 631, 631, 631, 666, 666, 666, 666, 694, 694, 694, 694, 756, 756, 756, 756], "q = (1/2, 1/2, 1/2)": [113, 113, 122, 122, 156, 156, 159, 159, 202, 202, 208, 208, 387, 387, 391, 391, 438, 438, 446, 446, 515, 515, 527, 527, 541, 541, 546, 546, 596, 596, 602, 602, 616, 616, 623, 623, 654, 654, 658, 658, 708, 708, 715, 715, 754, 754, 756, 756], "q = (1/2, 1/2, 0)": [114, 114, 120, 120, 134, 134, 180, 180, 196, 196, 204, 204, 378, 378, 391, 391, 428, 428, 451, 451, 526, 526, 528, 528, 547, 547, 572, 572, 596, 596, 615, 615, 618, 618, 626, 626, 650, 650, 664, 664, 674, 674, 674, 674, 701, 701, 798, 798]}, "dispersion_cm-1": {"(ζ, 0, 0)": {"ζ = 0": [0, 0, 0, 118, 132, 134, 138, 176, 194, 198, 204, 227, 361, 382, 383, 393, 403, 432, 447, 493, 535, 545, 545, 553, 560, 569, 574, 585, 586, 590, 600, 606, 611, 612, 627, 627, 629, 641, 648, 649, 660, 681, 683, 690, 713, 727, 742, 813], "ζ = 1/4*": [55, 58, 104, 108, 127, 136, 141, 179, 191, 195, 199, 210, 365, 371, 389, 392, 405, 426, 459, 480, 528, 539, 546, 551, 554, 566, 568, 571, 583, 599, 608, 611, 620, 621, 624, 626, 631, 645, 650, 650, 658, 668, 680, 693, 703, 735, 755, 806], "ζ = 1/2": [88, 88, 102, 102, 131, 131, 176, 176, 189, 189, 196, 196, 373, 373, 392, 392, 402, 402, 474, 474, 526, 526, 549, 549, 555, 555, 561, 561, 590, 590, 617, 617, 620, 620, 627, 627, 644, 644, 652, 652, 662, 662, 679, 679, 720, 720, 786, 786]}, "(0, ζ, 0)": {"ζ = 0": [0, 0, 0, 118, 132, 134, 138, 176, 194, 199, 204, 227, 358, 361, 382, 403, 426, 432, 446, 493, 534, 535, 545, 546, 556, 560, 569, 579, 586, 590, 600, 606, 611, 615, 623, 627, 634, 641, 648, 649, 660, 673, 681, 687, 713, 727, 747, 831], "ζ = 1/4*": [53, 54, 90, 119, 124, 151, 157, 185, 191, 196, 198, 220, 365, 368, 383, 397, 416, 417, 470, 495, 526, 529, 541, 547, 558, 561, 562, 575, 593, 593, 599, 600, 609, 618, 623, 626, 640, 647, 648, 660, 664, 664, 677, 684, 701, 722, 775, 826], "ζ = 1/2": [95, 95, 99, 99, 150, 150, 182, 182, 191, 191, 205, 205, 378, 378, 385, 385, 406, 406, 495, 495, 519, 519, 542, 542, 555, 555, 564, 564, 594, 594, 606, 606, 612, 612, 626, 626, 644, 644, 656, 656, 664, 664, 678, 678, 710, 710, 808, 808]}, "(0, 0, ζ)": {"ζ = 0": [0, 0, 0, 118, 132, 134, 138, 176, 194, 198, 204, 227, 358, 382, 393, 401, 403, 432, 446, 493, 534, 536, 545, 545, 556, 561, 569, 579, 586, 591, 600, 606, 612, 614, 623, 627, 627, 641, 648, 654, 673, 681, 687, 690, 713, 727, 747, 821], "ζ = 1/4": [59, 62, 106, 108, 121, 134, 145, 172, 174, 191, 208, 221, 363, 371, 388, 389, 403, 447, 454, 493, 529, 531, 532, 538, 541, 555, 561, 566, 576, 585, 606, 609, 613, 621, 621, 637, 638, 657, 659, 668, 671, 687, 687, 707, 716, 720, 749, 812], "ζ = 1/2": [94, 94, 98, 98, 137, 137, 143, 143, 191, 191, 213, 213, 367, 367, 382, 382, 419, 419, 479, 479, 524, 524, 527, 527, 540, 540, 559, 559, 574, 574, 611, 611, 618, 618, 637, 637, 655, 655, 673, 673, 692, 692, 703, 703, 704, 704, 785, 785]}}, "density_of_states": {"bin_width_cm-1": 50, "percent_of_modes": [0, 2, 10, 9, 4, 0, 0, 8, 4, 4, 11, 10, 14, 13, 6, 3, 1]}, "mean_frequency_cm-1": 473, "mean_frequency_by_element_cm-1": {"Be": 574, "Sn": 194, "N": 563}, "debye_temperature_of_the_mean_frequency_K": 908, "widest_gap_cm-1": 131, "branch_groups": [{"branches": 12, "range_cm-1": [0, 227], "kinetic_energy_percent": {"Sn": 89}}, {"branches": 8, "range_cm-1": [358, 497], "kinetic_energy_percent": {"N": 62, "Be": 32}}, {"branches": 28, "range_cm-1": [509, 831], "kinetic_energy_percent": {"N": 64, "Be": 33}}], "zero_point_energy_meV_per_atom": 88.0, "vibrational_free_energy_meV_per_atom": {"50 K": 88, "100 K": 87, "200 K": 81, "298 K": 70, "600 K": 5, "1000 K": -134}, "vibrational_entropy_J_per_K_mol_atoms": {"50 K": 0.7, "100 K": 2.9, "200 K": 8.2, "298 K": 13.6, "600 K": 27.3, "1000 K": 39.0}, "isochoric_heat_capacity_J_per_K_mol_atoms": {"50 K": 1.8, "100 K": 4.8, "200 K": 11.1, "298 K": 16.1, "600 K": 22.1, "1000 K": 23.8}, "isochoric_specific_heat_at_298_K_J_per_g_K": 0.414, "mean_on_site_force_constant_N_per_m": {"Be": 184, "Sn": 381, "N": 278}, "rms_displacement_along_one_axis_at_298_K_Å": {"Be": 0.072, "Sn": 0.059, "N": 0.064}, "rms_displacement_along_one_axis_at_0_K_Å": {"Be": 0.06, "Sn": 0.031, "N": 0.05}, "rms_displacement_by_axis_at_298_K_Å": {"Be": {"a": 0.075, "b": 0.07, "c": 0.071}, "Sn": {"a": 0.057, "b": 0.059, "c": 0.06}, "N": {"a": 0.065, "b": 0.064, "c": 0.064}}}, "ground_state": {"method": "r²SCAN", "program": "dft", "energy_above_hull_meV_per_atom": 57, "magnetic_order": "none"}, "notes_on_the_results": {"notes": ["The zone's boundary is listed only where a wave doubles the cell. The softest mode there has 86% of its kinetic energy on Sn and 11% on N, and moves the atoms mostly along b. Sn moves furthest."]}, "run_times": {"this_property": ["r²SCAN single point (16 atoms, 128 k-points): 21 s on 4 vCPUs (AMD EPYC).", "r²SCAN single point, 109 runs: from 6 s (16 atoms, 128 k-points) to 26 s (32 atoms, 4×4×4 k-mesh) on 16 vCPUs (AMD EPYC), summing to 28 min.", "r²SCAN single point, 48 runs (64 atoms, 32 k-points): 15 s to 2.6 min each on 16 vCPUs, summing to 32 min.", "r²SCAN DFPT permittivity and Born charges with their ground state (16 atoms, 96 k-points, further k-points of its own for the field's response): 27 s on 16 vCPUs (AMD EPYC).", "phonopy, phonon spectrum and thermal properties from given force constants (16 atoms): 8 s on 4 vCPUs (Intel Xeon).", "phonopy, phonon density of states from given force constants (16 atoms): 3 s on 4 vCPUs (Intel Xeon).", "phonopy, phonon dispersion from given force constants (16 atoms): 2 s on 4 vCPUs (Intel Xeon).", "Together these used 16 vCPU-hours."]}}